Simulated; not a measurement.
{"formula": "Mn2Ni9Bi", "space_group": "P4/mmm", "property": "magnetic ground state among collinear orders", "method": {"name": "r²SCAN", "program": "dft", "known_error": "On metals of V to Ni other than oxides and halides in our tests, it told rightly whether a magnet has a net moment or is an antiferromagnet in 82 of 96, made strong magnets' net moments 14% too large on average, and gave moments to 13 of 22 that have no magnetic order. Its competing phases and elements may have used any of our builds. Put on one zero, their energies agreed within 0.13 meV per atom in nine of ten, but about one magnetic run in fifty ended in another state."}, "notes": ["The moments are spins alone, and a site's is that within a sphere whose radius is about 0.4 of its atom's shortest bond.", "A label such as Ni1 counts that element's sites, in the structure's order.", "The values with spin–orbit coupling rest on a further run, with no atom moved and the spins started along c. All the others leave it out.", "Moments that are too large can reverse the polarisation's sign, as they do in iron.", "In our tests r²SCAN made most magnetic metals' net moments too large, a few by over half. A weak moment can be several times too large, and even a large one may not be real."], "caution": "Some of these results are doubtful; see the notes after them.", "values": {"magnetic_order": "ferromagnetic", "kind_of_order_is_decided_in_this_method": true, "net_moment_μB_per_formula_unit": 12.14, "magnetisation_T": 0.98, "site_moments_μB": {"Mn": 3.58, "Ni1": 0.24, "Ni2": 0.78, "Ni3": 0.77, "Ni4": 0.55}, "spin_polarisation_at_fermi_level_percent": -26, "with_spin_orbit": {"sizes_of_spin_moments_μB": {"Mn": 3.57, "Ni": {"from": 0.24, "to": 0.79}}, "net_spin_moment_μB_per_formula_unit": 12.24}, "without_it_on_the_same_k_points": {"sizes_of_spin_moments_μB": {"Mn": 3.58, "Ni": {"from": 0.23, "to": 0.79}}, "net_spin_moment_μB_per_formula_unit": 12.22}, "list_of_orders": [{"order": "parallel spins", "energy_meV_per_magnetic_atom": 0}, {"order": "spins opposed in none of the Mn–Mn pairs at 3.39 Å, none at 3.65 Å and all at 7.43 Å", "energy_meV_per_magnetic_atom": 6.1}, {"order": "spins opposed in all of the Mn–Mn pairs at 3.39 Å, none at 3.65 Å and none at 7.43 Å", "energy_meV_per_magnetic_atom": 45}, {"order": "spins opposed in none of the Mn–Mn pairs at 3.39 Å, 1/4 at 3.65 Å and none at 7.43 Å", "energy_meV_per_magnetic_atom": 46}]}, "structure": {"cell": {"a": 3.649, "c": 10.837}, "sites": [["Mn", "2g", 0, 0, 0.3433], ["Ni", "1c", 0.5, 0.5, 0], ["Ni", "2e", 0, 0.5, 0.5], ["Ni", "2h", 0.5, 0.5, 0.3398], ["Ni", "4i", 0, 0.5, 0.1842], ["Bi", "1a", 0, 0, 0]], "relaxed_in": "r²SCAN", "starting_structure": "a guess, made by putting other elements into a known structure and scaling its cell"}, "ground_state": {"method": "r²SCAN", "program": "dft", "energy_above_hull_meV_per_atom": 87}, "notes_on_the_results": {"notes": ["By their coarse meshes of k-points, the list's energies can be several meV off.", "The polarisation is averaged over about 0.1 eV, and is negative since it favours the minority spin.", "This is the lowest state found from 14 collinear starts. The list's distances and energies, per magnetic atom, are from rougher runs with fewer k-points, on the structure relaxed from parallel spins. With the two compared states relaxed and with the full k-points, the best other state lies 5.0 meV per magnetic atom higher. The list leaves out further states, from +51 up. The atoms that count as magnetic here are all of the Mn and 8/9 of the Ni."]}}